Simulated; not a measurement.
{"material": "R-3m NaTlO₂(10-14) on Pnma Ca₂Si(100)", "family": "junctions of semiconductors and insulators", "design": {"substrate": "Ca2Si", "film": "NaTlO2", "fit": 1}, "method": "One abrupt interface between two stoichiometric slabs in vacuum, at 0 K, with the film strained to the substrate. Indices are on the axes of each space group's standard setting. Each crystal was relaxed beforehand in r²SCAN+rVV10 in VASP. The learned potential PET-MAD ranked its faces and endings, and with D3 chose the arrangement, and but for magnetic metals and some other magnets set the film's thinning and inner displacements and each slab's far face, which DFT holds as they are. r²SCAN+rVV10 in our DFT code (PAW, 480 eV, dipole correction) relaxed up to 6 Å on each side of the interface, and the same atoms of each slab alone, for up to three pairs of endings. The values are those of the pair with the highest work of separation less the cost of its two cuts, which is the potential's less what the bare slabs gain in DFT. Band edges are those of the unstrained bulk crystals in HSE06, plus any spin–orbit shift from r²SCAN in VASP, lined up by the atoms' potentials in each slab's middle, and followed to the interface along any field there.", "check_against_measurements": {"summary": "The valence offsets were compared with published measurements on 103 pairs, whatever face was measured, and the conduction offsets on 40, many of them derived from measured gaps. They were 0.91 and 0.93 eV off (root mean square). Half of the valence offsets were within 0.38 eV, but 19 missed by over 1 eV, and the worst by 3.9 eV. Sorted afterwards, those with a face that is said to be made neutral by a partly filled plane, or with a warning of a field, did no better than predicting no change, and those with a gap of over 6 eV were about 1.2 eV off. The work and the dipole are unchecked. About a fifth of the library was added after this comparison: most of its magnets, ordered alloys and semimetals, every crystal of over 24 atoms, and those with Pr, Nd or a noble gas.", "properties": {"valence offset": {"bar": "missed, with a mean error in a change of 0.92 eV, against a bar of 0.35 and 1.76 for predicting no change", "least_change_taken_as_resolved": "0.95 eV"}, "conduction offset": {"bar": "missed, with a mean error in a change of 0.70 eV, against a bar of 0.35 and 1.42 for predicting no change", "least_change_taken_as_resolved": "0.95 eV"}}}, "known_limit": "Our DFT code often warns that a k-mesh, which is shifted off Γ, lacks the crystal's symmetry. For 107 bulk crystals with that warning, the HSE06 gaps were within 0.1 eV of VASP's. Its effect on the slabs is untested.", "warnings": ["Nothing tests how far the two crystals would react in time, or whether this interface could be grown. Other faces, endings or oxygen contents can give very different values."], "caution": "Some of these results are doubtful; see the notes after them.", "substrate": {"formula": "Ca2Si", "space_group": "Pnma", "lattice_lengths_A": [7.59, 4.809, 8.998], "face": "(100)", "cells_in_the_ending": 1, "outer_planes_before_relaxing": "Ca, Ca at 1.0 Å, Si₂ at 1.8 Å, Ca at 2.5 Å (the cut goes through a plane of Ca₂, and leaves it partly filled, with Ca)", "on_the_relaxed_bare_face": "each element's outermost atom lies at a depth of 0.0 Å for Ca and 1.1 Å for Si", "hse06_gap_eV": 0.68, "r2scan_rvv10_gap_without_spin_orbit_coupling_eV": 0.5, "spin_orbit_coupling_included": false, "bare_ionisation_energy_eV": 2.46, "bare_electron_affinity_eV": 1.78}, "film": {"formula": "NaTlO2", "space_group": "R-3m", "lattice_lengths_A": [3.357, 3.357, 16.242], "face": "(10-14)", "cells_in_the_ending": 1, "outer_planes_before_relaxing": "NaTlO₂, NaTlO₂ at 2.4 Å", "on_the_relaxed_bare_face": "each element's outermost atom lies at a depth of 0.0 Å for O, 0.0 Å for Na and 0.1 Å for Tl", "note": "The lattice lengths are the unstrained crystal's, and the bare levels the strained film's.", "hse06_gap_eV": 1.83, "r2scan_rvv10_gap_without_spin_orbit_coupling_eV": 1.05, "spin_orbit_coupling_included": true, "bare_ionisation_energy_eV": 6.0, "bare_electron_affinity_eV": 4.17}, "fit": "4 cells of NaTlO₂(10-14) on 2 of Ca₂Si(100), with [04-4-1] along [001], in 86.5 Å² and 232 atoms; the film is strained by +1.8% and −4.9% in the plane and +2.2% along its normal", "values": {"valence_offset_eV": -2.26, "conduction_offset_eV": -1.11, "work_of_separation_J_per_m2": 1.23, "shortest_distance_across_A": 2.17, "interface_dipole_eV": 1.28, "alignment": "a broken gap (type III), with the lower conduction edge in NaTlO₂ and the higher valence edge in Ca₂Si"}, "standard_errors": {"valence_offset_eV": 0.2, "conduction_offset_eV": 0.2, "interface_dipole_eV": 0.2}, "definitions": {"valence_offset_eV": "The film's valence edge less the substrate's.", "conduction_offset_eV": "The film's conduction edge less the substrate's.", "work_of_separation_J_per_m2": "The energy to part the interface into two relaxed slabs, with the film still strained.", "shortest_distance_across_A": "The shortest distance between an atom of the substrate and one of the film.", "interface_dipole_eV": "How far joining raises the film's levels against the substrate's, from where a common vacuum level puts them.", "standard_errors": "Rough allowances for tied endings, a field in a slab, charge in r²SCAN's bands or a semimetal's gap on the k-mesh. They aren't statistical, and leave out the method's own error."}, "search": ["the learned potential PET-MAD, with D3's dispersion, relaxed 32 placings, and has a work of separation of 1.43 J/m² for this one", "Ca₂Si ends, before relaxing and in one cell of its face, in Ca, Ca at 1.0 Å, Si₂ at 1.8 Å, Ca at 2.5 Å (the cut goes through a plane of Ca₂, and leaves it partly filled, with Ca)", "NaTlO₂ ends, before relaxing and in one cell of its face, in NaTlO₂, NaTlO₂ at 2.4 Å"], "other_endings": [], "bonding": "shortest distance across 2.17 Å (O–Ca, the film's atom first); contacts within 1.17 times their covalent radii and 0.7 Å of both atoms' shortest: O–Ca 4.6 per nm² at 2.17–2.22 Å, Tl–Si 1.2 per nm² at 2.79 Å", "structure": {"cell_A": [[0.0, 8.998, 0.0], [-9.618, 0.0, 0.0], [0.0, 0.0, 60.48]], "symbols": "Ca Ca Si Si Ca Ca Ca Ca Si Si Ca Ca Ca Ca Si Si Ca Ca Ca Ca Si Si Ca Ca Ca Ca Si Si Ca Ca Ca Ca Si Si Ca Ca Ca Ca Si Si Ca Ca Ca Ca Si Si Ca Ca Ca Ca Si Si Ca Ca Ca Ca Si Si Ca Ca Ca Ca Si Si Ca Ca Ca Ca Si Si Ca Ca O Na Tl O O Na Tl O O Na Tl O O Na Tl O O Na Tl O O Na Tl O O Na Tl O O Na Tl O O Na Tl O O Na Tl O O Na Tl O O Na Tl O O Na Tl O O Na Tl O O Na Tl O O Na Tl O O Na Tl O O Na Tl O O Na Tl O O Na Tl O O Na Tl O O Na Tl O O Na Tl O O Na Tl O O Na Tl O O Na Tl O O Na Tl O O Na Tl O O Na Tl O O Na Tl O O Na Tl O O Na Tl O O Na Tl O O Na Tl O O Na Tl O O Na Tl O O Na Tl O O Na Tl O O Na Tl O O Na Tl O", "substrate_atoms": 72, "positions_from_the_learned_potential_A": [[-3.61, 7.29, 7.25], [-3.61, 3.65, 7.72], [-1.2, 5.55, 8.37], [-3.61, 0.95, 8.78], [-1.2, 8.47, 9.42], [-1.2, 2.9, 10.31], [-3.6, 6.11, 10.67], [-3.61, 0.68, 11.75], [-1.2, 8.06, 12.41], [-3.61, 3.56, 12.45], [-1.2, 5.18, 13.16], [-1.2, 1.61, 14.18], [-3.61, 7.39, 14.47], [-3.61, 3.82, 15.5], [-1.2, 5.44, 16.2], [-3.61, 0.94, 16.25], [-1.2, 8.32, 16.95], [-1.2, 2.89, 17.98], [-3.61, 6.11, 18.27], [-3.61, 0.68, 19.29], [-1.2, 8.06, 20.0], [-3.61, 3.56, 20.04], [-1.2, 5.18, 20.75], [-1.2, 1.61, 21.77], [-3.61, 7.39, 22.06], [-3.61, 3.82, 23.09], [-1.2, 5.44, 23.79], [-3.65, 0.92, 23.72], [-1.21, 8.35, 24.41], [-1.21, 3.01, 25.64], [-3.5, 6.08, 25.96], [-3.58, 0.61, 26.76], [-1.19, 8.07, 27.29], [-3.6, 3.51, 27.63], [-1.21, 5.49, 28.77], [-1.17, 1.67, 28.97], [-8.42, 7.29, 7.25], [-8.42, 3.65, 7.72], [-6.01, 5.55, 8.37], [-8.42, 0.95, 8.78], [-6.01, 8.47, 9.42], [-6.01, 2.9, 10.31], [-8.41, 6.11, 10.67], [-8.42, 0.68, 11.75], [-6.01, 8.06, 12.41], [-8.42, 3.56, 12.45], [-6.01, 5.18, 13.16], [-6.01, 1.61, 14.18], [-8.42, 7.39, 14.47], [-8.42, 3.82, 15.5], [-6.01, 5.44, 16.2], [-8.42, 0.94, 16.25], [-6.01, 8.32, 16.95], [-6.01, 2.89, 17.98], [-8.42, 6.11, 18.27], [-8.42, 0.68, 19.29], [-6.01, 8.06, 20.0], [-8.42, 3.56, 20.04], [-6.01, 5.18, 20.75], [-6.01, 1.61, 21.77], [-8.42, 7.39, 22.06], [-8.42, 3.82, 23.09], [-6.01, 5.44, 23.79], [-8.38, 0.92, 23.7], [-6.01, 8.29, 24.53], [-6.0, 3.0, 25.58], [-8.52, 6.08, 25.97], [-8.45, 0.62, 26.7], [-6.03, 8.12, 27.54], [-8.44, 3.52, 27.6], [-6.0, 5.35, 28.59], [-6.05, 1.93, 28.96], [-1.3, 8.14, 53.23], [-1.31, 1.5, 53.21], [-3.8, 3.8, 53.15], [-3.76, 1.66, 53.13], [-3.65, 3.69, 50.79], [-1.31, 8.25, 50.74], [-3.72, 1.5, 50.76], [-1.37, 1.56, 50.71], [-3.63, 1.42, 48.41], [-3.69, 3.72, 48.35], [-1.29, 1.47, 48.35], [-1.36, 8.28, 48.29], [-1.2, 1.4, 45.99], [-3.67, 1.46, 45.93], [-1.27, 8.2, 45.93], [-3.74, 3.76, 45.87], [-1.18, 8.13, 43.58], [-1.25, 1.44, 43.52], [-3.65, 3.69, 43.51], [-3.72, 1.49, 43.45], [-3.57, 3.62, 41.16], [-1.23, 8.17, 41.1], [-3.63, 1.42, 41.1], [-1.3, 1.47, 41.04], [-3.55, 1.35, 38.74], [-3.61, 3.65, 38.68], [-1.21, 1.4, 38.68], [-1.28, 8.2, 38.62], [-1.12, 1.33, 36.33], [-3.59, 1.38, 36.27], [-1.19, 8.13, 36.27], [-3.66, 3.68, 36.2], [-5.91, 3.5, 33.89], [-1.16, 1.32, 33.91], [-3.58, 3.58, 33.91], [-3.62, 1.38, 33.74], [-3.42, 3.45, 31.57], [-6.0, 3.66, 31.66], [-1.09, 3.58, 31.58], [-1.18, 1.41, 31.12], [-8.52, 1.39, 53.23], [-8.53, 3.75, 53.21], [-1.39, 6.05, 53.15], [-1.35, 3.91, 53.13], [-1.24, 5.94, 50.79], [-8.53, 1.5, 50.74], [-1.31, 3.75, 50.76], [-8.58, 3.81, 50.71], [-1.22, 3.67, 48.41], [-1.29, 5.97, 48.35], [-8.5, 3.72, 48.35], [-8.57, 1.53, 48.29], [-8.42, 3.65, 45.99], [-1.27, 3.71, 45.93], [-8.48, 1.46, 45.93], [-1.34, 6.01, 45.87], [-8.4, 1.39, 43.58], [-8.46, 3.69, 43.52], [-1.25, 5.94, 43.51], [-1.32, 3.74, 43.45], [-1.16, 5.87, 41.16], [-8.44, 1.42, 41.1], [-1.23, 3.67, 41.1], [-8.51, 3.72, 41.04], [-1.14, 3.6, 38.74], [-1.21, 5.9, 38.68], [-8.42, 3.65, 38.68], [-8.49, 1.45, 38.62], [-8.34, 3.58, 36.33], [-1.19, 3.63, 36.27], [-8.4, 1.38, 36.27], [-1.26, 5.93, 36.2], [-3.48, 5.78, 33.83], [-8.36, 3.61, 33.92], [-1.16, 5.87, 33.93], [-1.2, 3.68, 33.8], [-1.12, 5.7, 30.95], [-3.66, 5.87, 31.44], [-8.28, 5.8, 31.38], [-8.46, 3.69, 31.5], [-6.11, 3.64, 53.23], [-6.12, 6.0, 53.21], [-8.6, 8.3, 53.15], [-8.57, 6.16, 53.13], [-8.46, 8.19, 50.79], [-6.12, 3.75, 50.74], [-8.53, 6.0, 50.76], [-6.18, 6.06, 50.71], [-8.44, 5.92, 48.41], [-8.5, 8.22, 48.35], [-6.1, 5.97, 48.35], [-6.16, 3.78, 48.29], [-6.01, 5.9, 45.99], [-8.48, 5.95, 45.93], [-6.08, 3.71, 45.93], [-8.55, 8.26, 45.87], [-5.99, 3.63, 43.58], [-6.06, 5.94, 43.52], [-8.46, 8.19, 43.51], [-8.53, 5.99, 43.45], [-8.38, 8.12, 41.16], [-6.04, 3.67, 41.1], [-8.44, 5.92, 41.1], [-6.1, 5.97, 41.04], [-8.36, 5.85, 38.74], [-8.42, 8.15, 38.68], [-6.02, 5.9, 38.68], [-6.08, 3.7, 38.62], [-5.93, 5.83, 36.33], [-8.4, 5.88, 36.27], [-6.0, 3.63, 36.27], [-8.47, 8.18, 36.2], [-1.07, 8.02, 33.77], [-5.97, 5.92, 33.93], [-8.31, 8.09, 33.82], [-8.45, 5.9, 33.7], [-8.15, 7.93, 31.38], [-1.17, 8.06, 31.37], [-5.95, 8.07, 30.39], [-6.02, 5.74, 30.74], [-3.71, 5.89, 53.23], [-3.72, 8.25, 53.21], [-6.2, 1.55, 53.15], [-6.16, 8.41, 53.13], [-6.05, 1.44, 50.79], [-3.72, 6.0, 50.74], [-6.12, 8.25, 50.76], [-3.78, 8.31, 50.71], [-6.03, 8.17, 48.41], [-6.1, 1.47, 48.35], [-3.69, 8.22, 48.35], [-3.76, 6.03, 48.29], [-3.61, 8.15, 45.99], [-6.08, 8.2, 45.93], [-3.67, 5.95, 45.93], [-6.14, 1.51, 45.87], [-3.59, 5.88, 43.58], [-3.65, 8.19, 43.52], [-6.06, 1.44, 43.51], [-6.12, 8.24, 43.45], [-5.97, 1.37, 41.16], [-3.63, 5.92, 41.1], [-6.04, 8.17, 41.1], [-3.7, 8.22, 41.04], [-5.95, 8.1, 38.74], [-6.02, 1.4, 38.68], [-3.61, 8.15, 38.68], [-3.68, 5.95, 38.62], [-3.53, 8.08, 36.33], [-6.0, 8.13, 36.27], [-3.59, 5.88, 36.27], [-6.06, 1.43, 36.2], [-8.33, 1.3, 33.85], [-3.67, 8.08, 33.8], [-5.98, 1.3, 33.89], [-6.05, 8.18, 33.86], [-5.94, 1.44, 31.05], [-8.32, 1.33, 31.54], [-3.62, 1.3, 31.46], [-3.8, 8.2, 31.27]], "relaxed_positions_A": [[-3.61, 7.29, 7.25], [-3.61, 3.65, 7.72], [-1.2, 5.55, 8.37], [-3.61, 0.95, 8.78], [-1.2, 8.47, 9.42], [-1.2, 2.9, 10.31], [-3.6, 6.11, 10.67], [-3.61, 0.68, 11.75], [-1.2, 8.06, 12.41], [-3.61, 3.56, 12.45], [-1.2, 5.18, 13.16], [-1.2, 1.61, 14.18], [-3.61, 7.39, 14.47], [-3.61, 3.82, 15.5], [-1.2, 5.44, 16.2], [-3.61, 0.94, 16.25], [-1.2, 8.32, 16.95], [-1.2, 2.89, 17.98], [-3.61, 6.11, 18.27], [-3.61, 0.68, 19.29], [-1.2, 8.06, 20.0], [-3.61, 3.56, 20.04], [-1.2, 5.18, 20.75], [-1.2, 1.61, 21.77], [-3.61, 7.39, 22.06], [-3.61, 3.82, 23.09], [-1.2, 5.44, 23.79], [-3.64, 0.94, 23.78], [-1.21, 8.33, 24.44], [-1.21, 2.96, 25.61], [-3.48, 6.07, 26.0], [-3.57, 0.58, 26.83], [-1.2, 8.01, 27.34], [-3.59, 3.46, 27.71], [-1.21, 5.45, 28.8], [-1.18, 1.67, 28.97], [-8.42, 7.29, 7.25], [-8.42, 3.65, 7.72], [-6.01, 5.55, 8.37], [-8.42, 0.95, 8.78], [-6.01, 8.47, 9.42], [-6.01, 2.9, 10.31], [-8.41, 6.11, 10.67], [-8.42, 0.68, 11.75], [-6.01, 8.06, 12.41], [-8.42, 3.56, 12.45], [-6.01, 5.18, 13.16], [-6.01, 1.61, 14.18], [-8.42, 7.39, 14.47], [-8.42, 3.82, 15.5], [-6.01, 5.44, 16.2], [-8.42, 0.94, 16.25], [-6.01, 8.32, 16.95], [-6.01, 2.89, 17.98], [-8.42, 6.11, 18.27], [-8.42, 0.68, 19.29], [-6.01, 8.06, 20.0], [-8.42, 3.56, 20.04], [-6.01, 5.18, 20.75], [-6.01, 1.61, 21.77], [-8.42, 7.39, 22.06], [-8.42, 3.82, 23.09], [-6.01, 5.44, 23.79], [-8.38, 0.94, 23.76], [-6.01, 8.29, 24.54], [-6.01, 2.96, 25.58], [-8.54, 6.07, 26.0], [-8.46, 0.59, 26.78], [-6.03, 8.08, 27.54], [-8.45, 3.49, 27.67], [-6.0, 5.32, 28.62], [-6.05, 1.92, 29.01], [-1.29, 8.12, 53.21], [-1.3, 1.49, 53.19], [-3.79, 3.78, 53.13], [-3.75, 1.65, 53.11], [-3.64, 3.68, 50.77], [-1.3, 8.23, 50.72], [-3.71, 1.49, 50.74], [-1.36, 1.55, 50.68], [-3.62, 1.41, 48.39], [-3.68, 3.71, 48.32], [-1.28, 1.46, 48.32], [-1.34, 8.26, 48.26], [-1.19, 1.39, 45.97], [-3.66, 1.44, 45.91], [-1.26, 8.19, 45.91], [-3.73, 3.74, 45.85], [-1.17, 8.12, 43.55], [-1.24, 1.42, 43.49], [-3.64, 3.67, 43.49], [-3.71, 1.48, 43.43], [-3.56, 3.6, 41.14], [-1.22, 8.15, 41.08], [-3.62, 1.4, 41.08], [-1.28, 1.46, 41.01], [-3.54, 1.33, 38.72], [-3.6, 3.64, 38.66], [-1.2, 1.39, 38.66], [-1.26, 8.19, 38.6], [-1.11, 1.32, 36.3], [-3.58, 1.37, 36.24], [-1.18, 8.12, 36.24], [-3.65, 3.67, 36.18], [-5.91, 3.49, 33.9], [-1.17, 1.31, 33.85], [-3.56, 3.57, 33.87], [-3.62, 1.37, 33.72], [-3.43, 3.46, 31.58], [-6.0, 3.66, 31.67], [-1.08, 3.56, 31.54], [-1.18, 1.39, 31.13], [-8.5, 1.37, 53.21], [-8.52, 3.74, 53.19], [-1.38, 6.03, 53.13], [-1.34, 3.9, 53.11], [-1.23, 5.93, 50.77], [-8.52, 1.48, 50.72], [-1.3, 3.74, 50.74], [-8.57, 3.8, 50.68], [-1.21, 3.66, 48.39], [-1.28, 5.96, 48.32], [-8.49, 3.71, 48.32], [-8.56, 1.51, 48.26], [-8.41, 3.64, 45.97], [-1.26, 3.69, 45.91], [-8.47, 1.44, 45.91], [-1.32, 5.99, 45.85], [-8.39, 1.37, 43.55], [-8.45, 3.67, 43.49], [-1.24, 5.92, 43.49], [-1.3, 3.72, 43.43], [-1.15, 5.85, 41.14], [-8.43, 1.4, 41.08], [-1.22, 3.65, 41.08], [-8.5, 3.71, 41.01], [-1.13, 3.58, 38.72], [-1.2, 5.88, 38.66], [-8.41, 3.64, 38.66], [-8.48, 1.44, 38.6], [-8.33, 3.56, 36.3], [-1.18, 3.62, 36.24], [-8.39, 1.37, 36.24], [-1.25, 5.92, 36.18], [-3.49, 5.78, 33.86], [-8.36, 3.6, 33.9], [-1.14, 5.87, 33.87], [-1.19, 3.69, 33.78], [-1.13, 5.72, 31.0], [-3.65, 5.87, 31.41], [-8.27, 5.81, 31.35], [-8.44, 3.7, 31.53], [-6.1, 3.62, 53.21], [-6.11, 5.99, 53.19], [-8.59, 8.28, 53.13], [-8.56, 6.15, 53.11], [-8.45, 8.18, 50.77], [-6.11, 3.73, 50.72], [-8.52, 5.99, 50.74], [-6.17, 6.05, 50.68], [-8.43, 5.91, 48.39], [-8.49, 8.21, 48.32], [-6.09, 5.96, 48.32], [-6.15, 3.76, 48.26], [-6.0, 5.89, 45.97], [-8.47, 5.94, 45.91], [-6.07, 3.69, 45.91], [-8.54, 8.24, 45.85], [-5.98, 3.62, 43.55], [-6.05, 5.92, 43.49], [-8.45, 8.17, 43.49], [-8.52, 5.97, 43.43], [-8.37, 8.1, 41.14], [-6.03, 3.65, 41.08], [-8.43, 5.9, 41.08], [-6.09, 5.96, 41.01], [-8.35, 5.83, 38.72], [-8.41, 8.13, 38.66], [-6.01, 5.88, 38.66], [-6.07, 3.69, 38.6], [-5.92, 5.81, 36.3], [-8.39, 5.87, 36.24], [-5.99, 3.62, 36.24], [-8.46, 8.17, 36.18], [-1.08, 8.01, 33.79], [-5.96, 5.92, 33.88], [-8.3, 8.09, 33.77], [-8.44, 5.9, 33.71], [-8.15, 7.93, 31.39], [-1.18, 8.05, 31.32], [-5.93, 8.06, 30.33], [-6.0, 5.75, 30.77], [-3.7, 5.87, 53.21], [-3.71, 8.24, 53.19], [-6.19, 1.53, 53.13], [-6.15, 8.4, 53.11], [-6.04, 1.43, 50.77], [-3.71, 5.98, 50.72], [-6.11, 8.24, 50.74], [-3.76, 8.3, 50.68], [-6.02, 8.16, 48.39], [-6.09, 1.46, 48.32], [-3.68, 8.21, 48.32], [-3.75, 6.01, 48.26], [-3.6, 8.14, 45.97], [-6.07, 8.19, 45.91], [-3.66, 5.94, 45.91], [-6.13, 1.49, 45.85], [-3.58, 5.87, 43.55], [-3.64, 8.17, 43.49], [-6.05, 1.42, 43.49], [-6.11, 8.22, 43.43], [-5.96, 1.35, 41.14], [-3.62, 5.9, 41.08], [-6.03, 8.15, 41.08], [-3.69, 8.21, 41.01], [-5.94, 8.08, 38.72], [-6.01, 1.39, 38.66], [-3.6, 8.13, 38.66], [-3.67, 5.94, 38.6], [-3.52, 8.06, 36.3], [-5.99, 8.12, 36.24], [-3.58, 5.87, 36.24], [-6.05, 1.42, 36.18], [-8.34, 1.29, 33.86], [-3.67, 8.08, 33.75], [-5.97, 1.29, 33.81], [-6.05, 8.17, 33.88], [-5.97, 1.42, 31.12], [-8.34, 1.33, 31.51], [-3.61, 1.3, 31.4], [-3.81, 8.19, 31.28]], "largest_force_eV_per_A": 0.032}, "notes_on_the_results": {"warnings": ["Ca₂Si's bare levels, and so the dipole, are those of its partly filled plane, and may be far from a real surface's. So may the line-up, where the crystals hardly bond.", "The slab of NaTlO₂ carries a field, by which its levels are put 0.12 eV lower at the interface than in its middle. The values are less sure for that.", "In r²SCAN's narrower gaps the two crystals' bands overlap, so charge that passes between them may make the offsets too small."]}, "run_times": ["structure search with the learned potential PET-MAD and D3 (232 atoms): 387 s on 16 vCPUs (AMD EPYC).", "r²SCAN+rVV10 potentials and edges of a bulk crystal in our DFT code, 2 runs (4 to 12 atoms): 7 to 12 s each on 16 vCPUs (AMD EPYC).", "HSE06 band edges of a bulk crystal in our DFT code, 2 runs (4 to 12 atoms): 7 to 19 s each on 16 vCPUs (AMD EPYC, Intel Xeon).", "r²SCAN+rVV10 relaxation of a slab in our DFT code, 3 runs (72 to 232 atoms): 148 to 1,340 s each on 16 vCPUs (Intel Xeon).", "r²SCAN+rVV10 single point of a slab in our DFT code, 3 runs (72 to 232 atoms): 132 to 552 s each on 16 vCPUs (Intel Xeon)."]}